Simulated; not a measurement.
{"film": "amorphous In–Zn oxide (In:Zn = 1:5)", "defect": "one Cl in place of an O", "series": "Cl atoms in place of O in amorphous In–Zn oxide (In:Zn = 1:5), from site to site", "method": "Plane-wave PAW DFT in our DFT code, at the one k-point (¼, ¼, ¼) and at the film's own fixed lattice. r²SCAN found the structures, with the middle of a smooth cutoff at 330 eV in the searches and then at 540 eV. HSE06, DD-PBE0 and HISS are single points at those structures, at 510 eV. DD-PBE0 has 1/ε∞ = 0.253 of exact exchange, by the film's calculated ε∞, and HISS is a double range-separated hybrid. An even number of electrons was relaxed without spin, and then tested for a lower magnetic state in r²SCAN, but not in the hybrids. \"HSE06, relaxed\" is no single point, but has each structure converged again in HSE06. At each charge DFT relaxed starting structures about the site. Where a first round of those gave a form of the wanted sort, with an even number of electrons, a learned potential proposed more. The lowest form of that sort was taken, which needn't be the lowest in the cell. Where hops were searched, it then settled, step by step, into any lower minimum that it reaches with its charge kept, either over less than 0.2 eV or, if that minimum is no hop away, by a way no higher than its lowest hop. The film wasn't annealed about it. At +1 it's the ion Cl⁻ at the chosen O's site, or within 2.5 Å of it. At −1, r²SCAN searched for a form that traps two further electrons on metals, of which one lies within 4.2 Å of that site or of the ion. Where there is none, or the level (+1/−1) lies over the conduction edge, it's a shallow donor as far as this search shows, and any such trap is at most metastable. Its starts had the ion at or beside its site, so that form and level are for an ion that has had no time to diffuse away. Parting into a neutral vacancy and a distant ion is often lower, and is estimated apart, where both were calculated. That adds the vacancy's formation energy to that of the added ion that is its cell's lowest in r²SCAN, with no interaction or barrier. Charge 0 wasn't searched, since all three traps of one electron that we tested gave it to the band in a larger cell. A hop moves the defect by over 1.5 Å, or changes which anions are bonded to each other. It keeps its charge all the way, and in r²SCAN has a barrier back of at least 0.15 eV. Ways on which the charge leaves for a band weren't aimed at, and don't count. A move of under 2.5 Å counts only if the ion both loses a metal and gains one. Changing places with an O was hardly searched. A hop may only cross the void that it's in, and leaving that can take several times as much, so the lowest doesn't show how mobile it is. Its hops were aimed at places between the film's atoms. Most leave its own site vacant, though an O may move in. Those by way of a second vacancy, which may be far lower, weren't searched. A hop's barrier is r²SCAN's highest saddle over the start, with no zero-point energy or correction for images. Where it has several, those within 0.1 eV of that one were tested too, and some lower ones, as where its prefactor is large. Its rate adds the waiting time over any of them that lengthens the wait by a quarter or more in some method. An untested one may still be the slowest. A rate is along that one way, and counts no time in any minimum but the start. A hop's end may fall further. A single hop may be undone, so these aren't the activation energies of diffusion. Climbing-image nudged elastic bands (NEBs) ran towards the likeliest neighbouring minima. A saddle was sought at each hump, and any that converged was relaxed down both sides, until saddles, or NEBs with no hump, joined the two ends, or a few rounds had run. The lowest hops found are given, with each sort of end in turn. Rates are from harmonic transition-state theory with quantum modes and no thermal expansion, times Skodje and Truhlar's tunnelling factor for a parabolic barrier. A prefactor is one saddle's rate divided by exp(−barrier/kT), so it includes the zero-point energy, which the barrier leaves out. Every method's rate has r²SCAN's prefactor, in which any other mode within 15 cm⁻¹ of zero counts as 15. The modes are the whole cell's, at the lower cutoff. Structures and charges are r²SCAN's. A way that was still unjoined after a few rounds of NEBs was dropped, unless those put it under every joined hop, in which case more were run. In, Ga and Zn count as bonded to O, F or N within 2.65, 2.35 and 2.5 Å, and to Cl within 0.35 more. Two anions are bonded within 2.1 Å, or 2.3 with Cl. A metal's count of O leaves out an added O₂. Its bond to O is broken or made if it passes that length by 0.15 Å on both sides.", "film's_making": "The film is modelled by 6 cubic, periodic and stoichiometric cells of 150 atoms, with no surface and no hydrogen of their own. A learned potential cooled each from a melt, at 30 K/ps from 1,900 to 700 K, at no pressure. Most compositions were cooled more slowly, but those like this one then tend to crystallise. 2 more of this film's cells were dropped for beginning to crystallise. r²SCAN relaxed the cells to zero pressure, though a cube keeps a shear stress of about 1 GPa, and aged them: it put a vacancy (neutral, and +2) or a proton at each O, or a hydride beside each metal atom, relaxed, undid that and relaxed again, and kept any form that was over 0.04 eV lower with no O–O or metal–metal bond. A wider search can still find lower ones. A sputtered or ALD film isn't made so, and its structure may differ.", "known_errors": "At 14 sites of seven such defects in two compositions, r²SCAN's search was repeated with about twice the starts and paths. Two, of F and Cl in an O's place, found lower starts and hadn't ended. Of the others' 14 lowest barriers, eight stayed within 0.05 eV, and six fell, by 3 to 23%, so a lower hop is often missed. Converged again in cells four times as large, in r²SCAN at the lower cutoff, 13 barriers moved by 0.06 eV (root mean square; 4% of their mean), and one of them by about 20%. Another, which moves 26 atoms, didn't converge there. At the same structures, 94 r²SCAN barriers, none of them O₂'s, differed in VASP by 0.05 eV (root mean square; 4% of their mean), and the oxide ion's by 9%. Against the RPA at the same structures, 131 barriers of F, Cl, N₂ and the oxide ion differed by 8% in r²SCAN, 4% in HSE06, 5% in DD-PBE0 and 14% in HISS (root mean squares, over their mean of 1.3 eV). These defects' prefactors weren't tested, and nor was the harmonic approximation.", "lab_check": "We know of no measured barrier or rate that is surely this defect's, so these values are unchecked.", "cell": {"atoms": "In12 Zn60 O78", "side_Å": 12.22, "film's_density_g/cm³": 5.92}, "site": "cell 6, site 120 (Zn4), an O that was chosen at random, apart from its cell's others", "charges": [{"charge": "+1", "start": {"it_is": "a chloride ion", "its_anions": [{"atom": "Cl", "its_metals_(and_how_many_O_each_has)": "Zn at 2.30 Å (3 O), Zn at 2.42 Å (4 O), Zn at 2.42 Å (4 O), Zn at 2.79 Å (4 O), Zn at 2.79 Å (4 O)", "Bader_charge_e": -0.66}]}, "search": "72 relaxations at neighbouring places, 59 NEBs and 57 saddles, some of which may be the same", "hops": [{"hop": "Cl moves to another place", "its_move_Å": 3.08, "its_metals": {"kept": "Zn", "lost": "Zn4", "gained": "Zn2"}, "from_its_site_at_the_start_and_the_end_Å": [0.3, 2.9], "an_O_ends_within_1_Å_of_where_it_was": false, "saddles_on_the_way": 3, "at_the_highest": "a rearrangement on the way", "film's_change": {"furthest_move": "Cl by 3.08 Å", "move_over_0.5_Å": "1 Cl, 4 O and 3 Zn", "bonds_broken": "1 In–O and 3 Zn–O", "bonds_made": "1 In–O and 7 Zn–O"}, "saddle": {"its_unstable_mode_moves_most": "O", "its_anions": [{"atom": "Cl", "its_metals_(and_how_many_O_each_has)": "Zn at 2.28 Å (3 O), Zn at 2.36 Å (4 O), Zn at 2.49 Å (4 O)", "Bader_charge_e": -0.65}], "moving_O's_metals": "Zn at 1.91 Å (3 O), Zn at 1.95 Å (4 O), Zn at 1.99 Å (5 O), Zn at 2.46 Å (4 O)", "atoms_within_3.5_Å_of_the_moving_O_xyz": "O 0.00 0.00 0.00; Zn 0.31 -0.09 1.88; Zn 0.36 -1.16 -1.53; Zn -1.58 1.21 -0.07; Zn 2.04 1.10 -0.83; O -1.95 0.10 -1.76; O 1.30 0.45 -2.54; Cl 2.25 1.06 1.52; O 2.00 -2.01 -0.86; Zn -0.99 -2.55 1.14; O -0.55 2.73 1.24; O 0.54 -2.05 2.24; In -0.62 1.21 -3.01; O -2.82 0.92 1.51; O -1.55 -2.87 -0.69; Zn 2.05 -2.50 1.13; Zn -2.79 -1.62 -1.34", "imaginary_wavenumber_cm⁻¹": 94}, "end": {"it_is": "a chloride ion", "its_anions": [{"atom": "Cl", "its_metals_(and_how_many_O_each_has)": "Zn at 2.28 Å (3 O), Zn at 2.34 Å (3 O), Zn at 2.58 Å (4 O)", "Bader_charge_e": -0.65}]}, "end_over_the_start_eV": {"r²SCAN": 0.14, "HSE06": 0.13, "DD-PBE0": 0.13, "HISS": 0.21}, "barrier_eV": {"r²SCAN": 0.78, "HSE06": 0.82, "DD-PBE0": 0.83, "HISS": 1.04}, "barrier's_range_across_methods": {"eV": 0.27, "percent_of_their_mean": 31}, "zero-point_change_eV": -0.11, "other_saddles_that_slow_it": [{"over_r²SCAN's_highest_eV": {"r²SCAN": -0.22, "HSE06": -0.26, "DD-PBE0": -0.26, "HISS": -0.39}, "imaginary_wavenumber_cm⁻¹": 58, "zero-point_change_eV": -0.05, "prefactor_THz": {"100 °C": 45.0, "250 °C": 39.0, "400 °C": 37.0}}], "rates": {"100 °C": {"prefactor_THz": 1800.0, "log10_of_the_rate_per_second": {"r²SCAN": 4.8, "HSE06": 4.1, "DD-PBE0": 4.1, "HISS": 1.2}, "range_in_decades": 3.6}, "250 °C": {"prefactor_THz": 1200.0, "log10_of_the_rate_per_second": {"r²SCAN": 7.5, "HSE06": 7.1, "DD-PBE0": 7.1, "HISS": 5.0}, "range_in_decades": 2.5}, "400 °C": {"prefactor_THz": 1000.0, "log10_of_the_rate_per_second": {"r²SCAN": 9.0, "HSE06": 8.7, "DD-PBE0": 8.7, "HISS": 7.2}, "range_in_decades": 1.8}}, "notes": ["Its prefactor is unusually large, as the modes are much softer at the saddle. The harmonic rate may be too high.", "Its rates count the other saddle given too, while the barrier and the prefactor beside them are those of r²SCAN's highest alone. A height over it is from single points at both saddles, as the search left them, with spin tested only at a narrow gap."]}], "barriers_of_the_other_hops_that_were_found,_in_r²SCAN_at_the_lower_cutoff_eV": [0.79, 1.86, 2.15, 2.24, 2.53, 3.05], "notes": ["While its hops were searched, it settled 0.38 eV under the first search's lowest form, in r²SCAN, and they start from there.", "r²SCAN's search also met a minimum 0.42 eV under the start, with the defect 3.1 Å away and 48 of the atoms moved by over 0.5 Å. That may be a gain of the film's own.", "At the start, relaxing in HSE06 led to another structure, with a move of 0.6 Å, so that has no value."]}], "note_on_the_runs": "A run of rough relaxations has up to four, with the time of all and the steps of the longest.", "run_times": ["rough r²SCAN relaxations of a search, in our DFT code, 20 runs (150 atoms): 287 to 2,048 s each on 4 vCPUs (AMD EPYC, AMD EPYC 9755, Intel Xeon).", "rough r²SCAN bands, with their saddles and descents, in our DFT code, 59 runs (150 atoms): 124 to 4,808 s each on 4 vCPUs (AMD EPYC, AMD EPYC 9755, Intel Xeon).", "r²SCAN saddle search and single point, in our DFT code (150 atoms): 184 s on 8 vCPUs (AMD EPYC).", "single points in HSE06, DD-PBE0, HISS, with the search for lower states, in our DFT code, 2 runs (150 atoms): 35 to 36 s each on one H100.", "HSE06 saddle search and single point, in our DFT code (150 atoms): 27 s on one H100.", "r²SCAN relaxation and single point, in our DFT code (150 atoms): 174 s on 8 vCPUs (Intel Xeon).", "HSE06 relaxation and single point, in our DFT code (150 atoms): 20 s on one H100.", "the whole cell's rough r²SCAN force constants, by finite differences, in our DFT code, 4 runs (150 atoms): 135 to 163 s each on one H100.", "single points in r²SCAN, HSE06, DD-PBE0, HISS, with the search for lower states, in our DFT code, 3 runs (150 atoms): 38 to 62 s each on one H100."]}